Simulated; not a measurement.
{"series": "The cleavage of diamond-cubic crystals on (2 1 1)", "what_changes": "the crystal", "about": "These values are gathered from the members' own records, and the series may have further members that aren't given here. A pair of members is compared in the methods that have both. The methods disagree on it if two put it in opposite orders, each by more than any stated margin, and it's otherwise too close to tell if one is within that margin. Signs are counted likewise. A percentage is null where the mean size is within the margin. Agreement between methods doesn't show that they're right.", "quantities": [{"quantity": "the lowest relaxed work of separation, in J/m²", "methods_and_checks": ["The work of separation is the energy to part the crystal at a cut, per unit area, and so is the sum of the two new faces' energies. The rigid one moves the two sides apart with no atom relaxed, and the traction is its slope with the opening. r²SCAN relaxed a member in VASP 6.6.1 (a patched build), and any other functional is a single point on its structures, strained to its own lattice but for HSE06 and r²SCAN+rVV10. On the cases calculated so far, the main method missed its check against published measurements, most of them taken from abstracts or at second hand: Griffith's toughness was off by 31% (0.18 MPa√m) at the median of 37 measured planes of brittle crystals, and too low in 25, and the order was right in 92% of the pairs whose measurements differ by over 30%. The plane of lowest toughness was one that is seen to cleave most readily in 36 of 47 crystals."], "members": [{"member": "C", "note": "One of the structures that were tried didn't converge, or ran out of time, so a lower one may have been missed.", "r2SCAN": 11.37, "PBEsol": 11.85, "r2SCAN+rVV10": 12.15, "HSE06": 12.07}, {"member": "Si", "note": "The grid moves Bader's charges by up to 0.06 e among a slab's like atoms, so their mean is given, and a smaller charge means nothing. The wider slab's relaxation reaches its held middle, whose bonds changed by up to 2.4% and whose forces reach 0.5 eV/Å. So a thicker slab may give a lower work. Atoms over 2 Å below the wider slab's faces moved by up to 0.9 Å, which in a metastable crystal may begin another phase. Part of the gain would then be the crystal's, and grow with the slab's thickness. From either of two starts, a single point for PBEsol's value kept under half the moments of the state that it repeats, so it may be another magnetic state's.", "r2SCAN": 3.08, "PBEsol": 2.84, "r2SCAN+rVV10": 3.35, "HSE06": 3.05}, {"member": "Ge", "note": "HSE06 wasn't run in the wider cell.", "r2SCAN": 2.36, "PBEsol": 2.14, "r2SCAN+rVV10": 2.63}], "agreement": {"margin": 0.03, "all methods": {"on_each_member's_sign": {"agree": 3, "disagree": 0}, "on_each_pair's_order": {"agree": 3, "disagree": 0}}, "PBEsol against r2SCAN": {"on_each_member's_sign": {"agree": 3, "disagree": 0}, "on_each_pair's_order": {"agree": 3, "disagree": 0}, "mean_difference": 0.00667, "mean_absolute_difference_as_percent_of_the_mean_size": 5.6, "mean_absolute_difference_in_changes_between_members_as_percent_of_their_mean_size": 8.0}, "r2SCAN+rVV10 against r2SCAN": {"on_each_member's_sign": {"agree": 3, "disagree": 0}, "on_each_pair's_order": {"agree": 3, "disagree": 0}, "mean_difference": 0.44, "mean_absolute_difference_as_percent_of_the_mean_size": 7.9, "mean_absolute_difference_in_changes_between_members_as_percent_of_their_mean_size": 5.7}, "HSE06 against r2SCAN": {"on_each_member's_sign": {"agree": 2, "disagree": 0}, "on_each_pair's_order": {"agree": 1, "disagree": 0}, "mean_difference": 0.335, "mean_absolute_difference_as_percent_of_the_mean_size": 5.1, "mean_absolute_difference_in_changes_between_members_as_percent_of_their_mean_size": 8.8}}}, {"quantity": "the rigid work of separation, in J/m²", "methods_and_checks": ["The work of separation is the energy to part the crystal at a cut, per unit area, and so is the sum of the two new faces' energies. The rigid one moves the two sides apart with no atom relaxed, and the traction is its slope with the opening. r²SCAN relaxed a member in VASP 6.6.1 (a patched build), and any other functional is a single point on its structures, strained to its own lattice but for HSE06 and r²SCAN+rVV10. On the cases calculated so far, the main method missed its check against published measurements, most of them taken from abstracts or at second hand: Griffith's toughness was off by 31% (0.18 MPa√m) at the median of 37 measured planes of brittle crystals, and too low in 25, and the order was right in 92% of the pairs whose measurements differ by over 30%. The plane of lowest toughness was one that is seen to cleave most readily in 36 of 47 crystals."], "members": [{"member": "C", "note": "One of the structures that were tried didn't converge, or ran out of time, so a lower one may have been missed.", "r2SCAN": 14.76, "PBEsol": 15.35, "r2SCAN+rVV10": 15.47}, {"member": "Si", "note": "The grid moves Bader's charges by up to 0.06 e among a slab's like atoms, so their mean is given, and a smaller charge means nothing. The wider slab's relaxation reaches its held middle, whose bonds changed by up to 2.4% and whose forces reach 0.5 eV/Å. So a thicker slab may give a lower work. Atoms over 2 Å below the wider slab's faces moved by up to 0.9 Å, which in a metastable crystal may begin another phase. Part of the gain would then be the crystal's, and grow with the slab's thickness. From either of two starts, a single point for PBEsol's value kept under half the moments of the state that it repeats, so it may be another magnetic state's.", "r2SCAN": 4.21, "PBEsol": 4.15, "r2SCAN+rVV10": 4.49}, {"member": "Ge", "note": "HSE06 wasn't run in the wider cell.", "r2SCAN": 3.12, "PBEsol": 3.01, "r2SCAN+rVV10": 3.41}], "agreement": {"margin": 0.03, "all methods": {"on_each_member's_sign": {"agree": 3, "disagree": 0}, "on_each_pair's_order": {"agree": 3, "disagree": 0}}, "PBEsol against r2SCAN": {"on_each_member's_sign": {"agree": 3, "disagree": 0}, "on_each_pair's_order": {"agree": 3, "disagree": 0}, "mean_difference": 0.14, "mean_absolute_difference_as_percent_of_the_mean_size": 3.4, "mean_absolute_difference_in_changes_between_members_as_percent_of_their_mean_size": 6.0}, "r2SCAN+rVV10 against r2SCAN": {"on_each_member's_sign": {"agree": 3, "disagree": 0}, "on_each_pair's_order": {"agree": 3, "disagree": 0}, "mean_difference": 0.427, "mean_absolute_difference_as_percent_of_the_mean_size": 5.8, "mean_absolute_difference_in_changes_between_members_as_percent_of_their_mean_size": 3.7}}}, {"quantity": "the peak of the rigid traction, in GPa", "methods_and_checks": ["The work of separation is the energy to part the crystal at a cut, per unit area, and so is the sum of the two new faces' energies. The rigid one moves the two sides apart with no atom relaxed, and the traction is its slope with the opening. r²SCAN relaxed a member in VASP 6.6.1 (a patched build), and any other functional is a single point on its structures, strained to its own lattice but for HSE06 and r²SCAN+rVV10. On the cases calculated so far, the main method missed its check against published measurements, most of them taken from abstracts or at second hand: Griffith's toughness was off by 31% (0.18 MPa√m) at the median of 37 measured planes of brittle crystals, and too low in 25, and the order was right in 92% of the pairs whose measurements differ by over 30%. The plane of lowest toughness was one that is seen to cleave most readily in 36 of 47 crystals."], "members": [{"member": "C", "note": "One of the structures that were tried didn't converge, or ran out of time, so a lower one may have been missed.", "r2SCAN": 164.6, "PBEsol": 160.7, "r2SCAN+rVV10": 165.6}, {"member": "Si", "note": "The grid moves Bader's charges by up to 0.06 e among a slab's like atoms, so their mean is given, and a smaller charge means nothing. The wider slab's relaxation reaches its held middle, whose bonds changed by up to 2.4% and whose forces reach 0.5 eV/Å. So a thicker slab may give a lower work. Atoms over 2 Å below the wider slab's faces moved by up to 0.9 Å, which in a metastable crystal may begin another phase. Part of the gain would then be the crystal's, and grow with the slab's thickness. From either of two starts, a single point for PBEsol's value kept under half the moments of the state that it repeats, so it may be another magnetic state's.", "r2SCAN": 25.6, "PBEsol": 24.3, "r2SCAN+rVV10": 26.0}, {"member": "Ge", "note": "HSE06 wasn't run in the wider cell.", "r2SCAN": 18.8, "PBEsol": 17.5, "r2SCAN+rVV10": 19.3}], "agreement": {"margin": 0.3, "all methods": {"on_each_member's_sign": {"agree": 3, "disagree": 0}, "on_each_pair's_order": {"agree": 3, "disagree": 0}}, "PBEsol against r2SCAN": {"on_each_member's_sign": {"agree": 3, "disagree": 0}, "on_each_pair's_order": {"agree": 3, "disagree": 0}, "mean_difference": -2.17, "mean_absolute_difference_as_percent_of_the_mean_size": 3.1, "mean_absolute_difference_in_changes_between_members_as_percent_of_their_mean_size": 1.8}, "r2SCAN+rVV10 against r2SCAN": {"on_each_member's_sign": {"agree": 3, "disagree": 0}, "on_each_pair's_order": {"agree": 3, "disagree": 0}, "mean_difference": 0.633, "mean_absolute_difference_as_percent_of_the_mean_size": 0.9, "mean_absolute_difference_in_changes_between_members_as_percent_of_their_mean_size": 0.4}}}, {"quantity": "Griffith's toughness at its least, in MPa√m", "methods_and_checks": ["The work of separation is the energy to part the crystal at a cut, per unit area, and so is the sum of the two new faces' energies. The rigid one moves the two sides apart with no atom relaxed, and the traction is its slope with the opening. r²SCAN relaxed a member in VASP 6.6.1 (a patched build), and any other functional is a single point on its structures, strained to its own lattice but for HSE06 and r²SCAN+rVV10. On the cases calculated so far, the main method missed its check against published measurements, most of them taken from abstracts or at second hand: Griffith's toughness was off by 31% (0.18 MPa√m) at the median of 37 measured planes of brittle crystals, and too low in 25, and the order was right in 92% of the pairs whose measurements differ by over 30%. The plane of lowest toughness was one that is seen to cleave most readily in 36 of 47 crystals."], "members": [{"member": "C", "note": "One of the structures that were tried didn't converge, or ran out of time, so a lower one may have been missed.", "r2SCAN": 3.66}, {"member": "Si", "note": "The grid moves Bader's charges by up to 0.06 e among a slab's like atoms, so their mean is given, and a smaller charge means nothing. The wider slab's relaxation reaches its held middle, whose bonds changed by up to 2.4% and whose forces reach 0.5 eV/Å. So a thicker slab may give a lower work. Atoms over 2 Å below the wider slab's faces moved by up to 0.9 Å, which in a metastable crystal may begin another phase. Part of the gain would then be the crystal's, and grow with the slab's thickness. From either of two starts, a single point for PBEsol's value kept under half the moments of the state that it repeats, so it may be another magnetic state's.", "r2SCAN": 0.73}, {"member": "Ge", "note": "HSE06 wasn't run in the wider cell.", "r2SCAN": 0.56}]}]}